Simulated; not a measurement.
{"formula": "HgBePO4", "space_group": "Pna2_1", "property": "Bader charges", "method": {"name": "r²SCAN, with Bader's analysis of the density", "program": "our DFT code", "known_error": "In our tests on over 100 crystals, our DFT code's and VASP's mean charges of an element differed by 0.01 e in the median, and by about 0.3 e at most, in perchlorates, where our DFT code's match a calculation with all the electrons."}, "notes": ["A Bader charge is not an oxidation state: in a salt it's usually smaller, and in an alloy it also counts how the atoms share the space.", "Our own script averages the atoms' charges, and gives any maximum of the density on a bond between two like atoms of a non-metal or metalloid to those atoms.", "Electrons between the atoms, as in an electride, count as an atom's unless the density has a maximum there.", "The values leave out spin–orbit coupling."], "caution": "The crystal's structure or ground state is in some doubt; see the notes after the results.", "values": {"mean_charges_e": {"Hg": 0.69, "Be": 1.77, "P": 3.9, "O": -1.59}, "mean_basin_volumes_Å3": {"Hg": 23.3, "Be": 1.3, "P": 2.7, "O": 14.5}}, "structure": {"cell": {"a": 9.58, "b": 7.636, "c": 4.663}, "sites": [["Hg", "4a", 0.0703, 0.0566, 0], ["Be", "4a", 0.1303, 0.3608, 0.4882], ["P", "4a", 0.1682, 0.5669, 0.985], ["O", "4a", 0.0337, 0.6704, 0.9379], ["O", "4a", 0.1682, 0.3941, 0.8179], ["O", "4a", 0.1906, 0.5254, 0.3055], ["O", "4a", 0.2071, 0.18, 0.3845]], "relaxed_in": "r²SCAN", "starting_structure": "a guess, made by putting other elements into another crystal's structure, and relaxing or resizing it with learned potentials"}, "ground_state": {"method": "r²SCAN", "program": "our DFT code", "energy_above_hull_meV_per_atom": 6, "magnetic_order": "none"}, "notes_on_the_results": {"notes": ["The remaining notes are on the crystal's structure and ground state.", "The ground state's bands, in r²SCAN, touch or overlap only slightly, and that functional can close a real gap."]}, "run_times": {"this_property": ["Our DFT code, r²SCAN single point with Bader charges (28 atoms, 280 k-points): 48 s on 16 vCPUs (Intel Xeon)."]}}